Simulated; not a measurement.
{"series": "Pt clusters on bare wurtzite ZnO(10-10)", "what_changes": "the number of atoms", "about": "These values are gathered from the members' own records, and the series may have further members that aren't given here. A pair of members is compared in the methods that have both. The methods disagree on it if two put it in opposite orders, each by more than any stated margin, and it's otherwise too close to tell if one is within that margin. Signs are counted likewise. A percentage is null where the mean size is within the margin. Agreement between methods doesn't show that they're right.", "quantities": [{"quantity": "heaped less flat, for the whole cluster (positive if flat is lower), in eV", "methods_and_checks": ["Slab DFT in our DFT code, on the lowest flat and heaped clusters that a search with learned potentials and DFT found. Each semilocal method relaxed those, and any hybrid's or VASP's values are single points. A positive binding is a gain. One that breaks or much stretches a bond of the slab counts as reacted, and is used only where no other was found, or where most clusters react. A cluster is heaped if an atom sits on top of others, or stands over 1.2 Å above one and clearly further from the slab, so an upright one counts. Any other is called flat, and can be tilted, puckered or even three-dimensional. Either may be a saddle. This method missed our own marks against measurements. In r²SCAN+rVV10, dimers' binding on metals had a median error of 47% (0.09 eV; always guessing the measured median gives 34%), too strong in 6 of 14, with the right sign in 10 of 11 changes over 0.1 eV. Lone atoms' binding, nearly all on metals, had a median error of 26% (0.53 eV; always guessing the measured median gives 15%), too strong in 21 of 26, with the right sign in 48 of 62 changes over 0.1 eV. Whether the flat cluster of six is the lower gave the observed wetting in 50 of 59 pairs, and wrongly said 'wets' in 9 and 'does not wet' in 0, while guessing that metals alone are wetted gets 50. No nitride, silica or passivated face was among these. The search can miss a form's lowest cluster, and the slab, its mesh or a sheet's cell can be too small. A search of twice the effort from another seed, on 25 random pairs whose surface mostly stays intact, ended over 0.1 eV lower for 8 of 129 structures and as much higher for 1 (by at most 1.2 eV, or 11% of that one's binding against free atoms). It found 6 forms that the first hadn't, and missed 3. With a denser mesh (and a metal one layer thicker) or a wider sheet, the binding per atom of 12 clusters of four against free atoms moved by at most 0.09 eV (2%). Heaped less flat moved by at most 0.11 eV (10% of its mean size), but for one case whose new search missed the lowest heap, by 2.0 eV."], "members": [{"member": "2 atoms", "note": "Its own record lists doubts.", "r²SCAN+rVV10": 1.06, "PBEsol": 0.91, "rev-vdW-DF2": 0.86, "HSE06+D3(BJ)": 1.06}, {"member": "3 atoms", "note": "Its flat form's atoms differ in height by 0.9 Å, so that form isn't a level layer. Its own record lists doubts.", "r²SCAN+rVV10": 0.58, "PBEsol": 0.62, "rev-vdW-DF2": 0.53}, {"member": "4 atoms", "note": "Its flat form's atoms differ in height by 1.1 Å, so that form isn't a level layer. Its own record lists doubts.", "r²SCAN+rVV10": -0.14, "PBEsol": -0.03, "rev-vdW-DF2": 0.05, "HSE06+D3(BJ)": -0.21}, {"member": "5 atoms", "note": "Its flat form's atoms differ in height by 1.0 Å, so that form isn't a level layer. Its own record lists doubts.", "r²SCAN+rVV10": -0.07, "PBEsol": -0.03, "rev-vdW-DF2": -0.08}, {"member": "6 atoms", "note": "Its own record lists doubts.", "r²SCAN+rVV10": -0.57, "PBEsol": -0.5, "rev-vdW-DF2": -0.56, "HSE06+D3(BJ)": -0.65}], "agreement": {"margin": 0.05, "all methods": {"on_each_member's_sign": {"agree": 3, "disagree": 0, "too_close_to_tell": 2}, "on_each_pair's_order": {"agree": 9, "disagree": 1}}, "PBEsol against r²SCAN+rVV10": {"on_each_member's_sign": {"agree": 3, "disagree": 0, "too_close_to_tell": 2}, "on_each_pair's_order": {"agree": 9, "disagree": 0, "too_close_to_tell": 1}, "mean_difference": 0.022, "mean_absolute_difference_as_percent_of_the_mean_size": 16.9, "mean_absolute_difference_in_changes_between_members_as_percent_of_their_mean_size": 13.8}, "rev-vdW-DF2 against r²SCAN+rVV10": {"on_each_member's_sign": {"agree": 4, "disagree": 0, "too_close_to_tell": 1}, "on_each_pair's_order": {"agree": 9, "disagree": 1}, "mean_difference": -0.012, "mean_absolute_difference_as_percent_of_the_mean_size": 19.0, "mean_absolute_difference_in_changes_between_members_as_percent_of_their_mean_size": 21.1}, "HSE06+D3(BJ) against r²SCAN+rVV10": {"on_each_member's_sign": {"agree": 3, "disagree": 0}, "on_each_pair's_order": {"agree": 3, "disagree": 0}, "mean_difference": -0.05, "mean_absolute_difference_as_percent_of_the_mean_size": 8.5, "mean_absolute_difference_in_changes_between_members_as_percent_of_their_mean_size": 4.9}}}, {"quantity": "binding of the last atom, against a lone adatom, in eV", "methods_and_checks": ["Slab DFT in our DFT code, on the lowest flat and heaped clusters that a search with learned potentials and DFT found. Each semilocal method relaxed those, and any hybrid's or VASP's values are single points. A positive binding is a gain. One that breaks or much stretches a bond of the slab counts as reacted, and is used only where no other was found, or where most clusters react. A cluster is heaped if an atom sits on top of others, or stands over 1.2 Å above one and clearly further from the slab, so an upright one counts. Any other is called flat, and can be tilted, puckered or even three-dimensional. Either may be a saddle. This method missed our own marks against measurements. In r²SCAN+rVV10, dimers' binding on metals had a median error of 47% (0.09 eV; always guessing the measured median gives 34%), too strong in 6 of 14, with the right sign in 10 of 11 changes over 0.1 eV. Lone atoms' binding, nearly all on metals, had a median error of 26% (0.53 eV; always guessing the measured median gives 15%), too strong in 21 of 26, with the right sign in 48 of 62 changes over 0.1 eV. Whether the flat cluster of six is the lower gave the observed wetting in 50 of 59 pairs, and wrongly said 'wets' in 9 and 'does not wet' in 0, while guessing that metals alone are wetted gets 50. No nitride, silica or passivated face was among these. The search can miss a form's lowest cluster, and the slab, its mesh or a sheet's cell can be too small. A search of twice the effort from another seed, on 25 random pairs whose surface mostly stays intact, ended over 0.1 eV lower for 8 of 129 structures and as much higher for 1 (by at most 1.2 eV, or 11% of that one's binding against free atoms). It found 6 forms that the first hadn't, and missed 3. With a denser mesh (and a metal one layer thicker) or a wider sheet, the binding per atom of 12 clusters of four against free atoms moved by at most 0.09 eV (2%). Heaped less flat moved by at most 0.11 eV (10% of its mean size), but for one case whose new search missed the lowest heap, by 2.0 eV."], "members": [{"member": "2 atoms", "note": "Its own record lists doubts.", "r²SCAN+rVV10": 1.24, "PBEsol": 1.22, "rev-vdW-DF2": 1.04, "HSE06+D3(BJ)": 1.01}, {"member": "3 atoms", "note": "Its flat form's atoms differ in height by 0.9 Å, so that form isn't a level layer. Its own record lists doubts.", "r²SCAN+rVV10": 2.0, "PBEsol": 2.43, "rev-vdW-DF2": 2.06}, {"member": "4 atoms", "note": "Its flat form's atoms differ in height by 1.1 Å, so that form isn't a level layer. Its own record lists doubts.", "r²SCAN+rVV10": 1.73, "PBEsol": 1.77, "rev-vdW-DF2": 1.58}, {"member": "5 atoms", "note": "Its flat form's atoms differ in height by 1.0 Å, so that form isn't a level layer. Its own record lists doubts.", "r²SCAN+rVV10": 1.94, "PBEsol": 2.26, "rev-vdW-DF2": 2.0}, {"member": "6 atoms", "note": "Its own record lists doubts.", "r²SCAN+rVV10": 2.12, "PBEsol": 2.21, "rev-vdW-DF2": 2.0}], "agreement": {"margin": 0.05, "all methods": {"on_each_member's_sign": {"agree": 5, "disagree": 0}, "on_each_pair's_order": {"agree": 8, "disagree": 1, "too_close_to_tell": 1}}, "PBEsol against r²SCAN+rVV10": {"on_each_member's_sign": {"agree": 5, "disagree": 0}, "on_each_pair's_order": {"agree": 8, "disagree": 1, "too_close_to_tell": 1}, "mean_difference": 0.172, "mean_absolute_difference_as_percent_of_the_mean_size": 10.0, "mean_absolute_difference_in_changes_between_members_as_percent_of_their_mean_size": 58.1}, "rev-vdW-DF2 against r²SCAN+rVV10": {"on_each_member's_sign": {"agree": 5, "disagree": 0}, "on_each_pair's_order": {"agree": 8, "disagree": 1, "too_close_to_tell": 1}, "mean_difference": -0.07, "mean_absolute_difference_as_percent_of_the_mean_size": 6.5, "mean_absolute_difference_in_changes_between_members_as_percent_of_their_mean_size": 36.0}}}, {"quantity": "energy per atom over the bulk metal, in eV", "methods_and_checks": ["Slab DFT in our DFT code, on the lowest flat and heaped clusters that a search with learned potentials and DFT found. Each semilocal method relaxed those, and any hybrid's or VASP's values are single points. A positive binding is a gain. One that breaks or much stretches a bond of the slab counts as reacted, and is used only where no other was found, or where most clusters react. A cluster is heaped if an atom sits on top of others, or stands over 1.2 Å above one and clearly further from the slab, so an upright one counts. Any other is called flat, and can be tilted, puckered or even three-dimensional. Either may be a saddle. This method missed our own marks against measurements. In r²SCAN+rVV10, dimers' binding on metals had a median error of 47% (0.09 eV; always guessing the measured median gives 34%), too strong in 6 of 14, with the right sign in 10 of 11 changes over 0.1 eV. Lone atoms' binding, nearly all on metals, had a median error of 26% (0.53 eV; always guessing the measured median gives 15%), too strong in 21 of 26, with the right sign in 48 of 62 changes over 0.1 eV. Whether the flat cluster of six is the lower gave the observed wetting in 50 of 59 pairs, and wrongly said 'wets' in 9 and 'does not wet' in 0, while guessing that metals alone are wetted gets 50. No nitride, silica or passivated face was among these. The search can miss a form's lowest cluster, and the slab, its mesh or a sheet's cell can be too small. A search of twice the effort from another seed, on 25 random pairs whose surface mostly stays intact, ended over 0.1 eV lower for 8 of 129 structures and as much higher for 1 (by at most 1.2 eV, or 11% of that one's binding against free atoms). It found 6 forms that the first hadn't, and missed 3. With a denser mesh (and a metal one layer thicker) or a wider sheet, the binding per atom of 12 clusters of four against free atoms moved by at most 0.09 eV (2%). Heaped less flat moved by at most 0.11 eV (10% of its mean size), but for one case whose new search missed the lowest heap, by 2.0 eV."], "members": [{"member": "2 atoms", "note": "Its own record lists doubts.", "r²SCAN+rVV10": 2.4, "PBEsol": 2.65, "rev-vdW-DF2": 2.37}, {"member": "3 atoms", "note": "Its flat form's atoms differ in height by 0.9 Å, so that form isn't a level layer. Its own record lists doubts.", "r²SCAN+rVV10": 1.94, "PBEsol": 2.04, "rev-vdW-DF2": 1.85}, {"member": "4 atoms", "note": "Its flat form's atoms differ in height by 1.1 Å, so that form isn't a level layer. Its own record lists doubts.", "r²SCAN+rVV10": 1.78, "PBEsol": 1.9, "rev-vdW-DF2": 1.71}, {"member": "5 atoms", "note": "Its flat form's atoms differ in height by 1.0 Å, so that form isn't a level layer. Its own record lists doubts.", "r²SCAN+rVV10": 1.64, "PBEsol": 1.72, "rev-vdW-DF2": 1.55}, {"member": "6 atoms", "note": "Its own record lists doubts.", "r²SCAN+rVV10": 1.52, "PBEsol": 1.61, "rev-vdW-DF2": 1.44}], "agreement": {"margin": 0.04, "all methods": {"on_each_member's_sign": {"agree": 5, "disagree": 0}, "on_each_pair's_order": {"agree": 10, "disagree": 0}}, "PBEsol against r²SCAN+rVV10": {"on_each_member's_sign": {"agree": 5, "disagree": 0}, "on_each_pair's_order": {"agree": 10, "disagree": 0}, "mean_difference": 0.128, "mean_absolute_difference_as_percent_of_the_mean_size": 6.9, "mean_absolute_difference_in_changes_between_members_as_percent_of_their_mean_size": 18.0}, "rev-vdW-DF2 against r²SCAN+rVV10": {"on_each_member's_sign": {"agree": 5, "disagree": 0}, "on_each_pair's_order": {"agree": 10, "disagree": 0}, "mean_difference": -0.072, "mean_absolute_difference_as_percent_of_the_mean_size": 3.9, "mean_absolute_difference_in_changes_between_members_as_percent_of_their_mean_size": 6.8}}}]}